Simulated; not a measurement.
{"material": "amorphous Si₅₆Mg₃₅Ti₉ oxide", "family": "silicate, aluminate and oxynitride glasses", "design": {"Al": 0, "Mg": 35, "Sr": 0, "La": 0, "Y": 0, "Sc": 0, "Ta": 0, "Ti": 9, "nitrogen": 0}, "nominal_atomic_percent": {"Si": 21.13, "Mg": 13.21, "Ti": 3.4, "O": 62.26}, "method": "One small cell of this glass, which a learned potential quenched from the melt. r²SCAN in the DFT code relaxed the atoms without spin, in a cell whose volume the potential had set, and HSE06 was run on the result. A gap lies between a cell's highest filled and lowest empty levels at Γ, so tail and defect states count. The formation energy is from the elements' crystals and O₂ and N₂ molecules, with no correction. The quench is many orders of magnitude faster than any real melt's, and the glass has no hydrogen or pores, so a deposited film may be denser or lighter. This composition may crystallise or unmix when it is really melted.", "check_against_measurements": "None of these values has been checked against measurements.", "atoms_in_the_cell": {"Mg": 10, "O": 50, "Si": 17, "Ti": 3}, "shows_crystalline_order": false, "formation_energy_ev_per_atom": -2.94, "r2scan_gap_ev": 3.458, "hse06_gap_ev": 4.825, "relaxation": {"converged": true, "steps": 7, "energy_change_ev": -0.142, "largest_force_left_ev_per_angstrom": 0.026}, "structure_from_the_learned_potential": {"cubic_cell_side_angstrom": 10.241, "positions_angstrom": {"Mg": [[5.094, 0.201, 2.337], [9.724, 9.21, 6.273], [1.2, 1.207, 6.39], [9.514, 5.344, 0.325], [9.372, 1.725, 3.503], [1.328, 3.68, 8.694], [3.677, 3.851, 3.213], [4.185, 7.648, 2.915], [0.004, 8.022, 0.409], [6.98, 1.273, 5.712]], "O": [[2.308, 2.556, 1.776], [6.255, 7.478, 6.39], [8.366, 8.613, 0.487], [5.491, 10.23, 5.613], [8.644, 4.924, 5.664], [3.144, 1.096, 5.862], [8.129, 7.334, 4.448], [1.955, 7.768, 3.211], [9.904, 6.741, 9.221], [0.29, 6.193, 4.379], [4.466, 5.738, 2.85], [4.173, 6.661, 7.749], [7.055, 2.448, 1.344], [7.484, 2.055, 4.01], [5.763, 8.723, 3.498], [6.464, 10.02, 0.916], [10.053, 2.304, 5.475], [6.649, 4.361, 3.108], [5.516, 4.485, 0.782], [6.22, 5.062, 7.56], [3.545, 9.008, 8.795], [5.026, 2.167, 2.953], [1.026, 1.145, 10.147], [3.395, 0.311, 0.838], [3.392, 9.703, 3.864], [2.451, 2.773, 7.466], [1.826, 8.476, 0.454], [3.378, 8.696, 6.22], [0.2, 0.075, 7.77], [1.336, 0.174, 2.467], [0.92, 9.714, 4.981], [4.486, 8.25, 0.99], [3.239, 3.636, 5.024], [6.077, 2.862, 9.097], [7.997, 4.427, 10.022], [8.869, 0.352, 2.216], [10.212, 6.589, 1.75], [8.664, 0.755, 9.769], [6.348, 7.351, 9.062], [1.86, 5.003, 2.627], [10.012, 2.537, 8.283], [9.623, 7.214, 6.574], [7.593, 2.801, 6.931], [0.384, 4.921, 7.453], [0.949, 4.261, 0.248], [8.024, 9.83, 5.627], [1.695, 7.324, 7.654], [10.066, 3.227, 2.48], [6.688, 6.688, 1.654], [5.095, 2.728, 6.703]], "Si": [[1.751, 9.386, 3.66], [10.053, 1.072, 9.004], [1.12, 3.752, 1.763], [5.808, 6.634, 7.686], [5.854, 5.383, 2.11], [6.247, 3.451, 7.606], [6.559, 2.729, 2.897], [3.941, 9.981, 5.433], [3.274, 8.994, 0.16], [9.147, 6.362, 5.19], [8.124, 10.232, 0.891], [0.297, 6.514, 7.782], [3.509, 2.716, 6.266], [0.989, 6.391, 2.958], [6.745, 3.556, 0.169], [3.181, 7.919, 7.628], [1.965, 1.032, 1.228]], "Ti": [[9.361, 3.498, 6.602], [6.815, 8.576, 4.998], [6.497, 8.077, 0.485]]}}, "structure_relaxed_by_dft": {"cubic_cell_side_angstrom": 10.241, "positions_angstrom": {"Mg": [[5.123, 0.212, 2.301], [9.732, 9.217, 6.284], [1.22, 1.248, 6.433], [9.498, 5.311, 0.302], [9.328, 1.798, 3.435], [1.359, 3.697, 8.679], [3.653, 3.844, 3.21], [4.201, 7.674, 2.953], [0.005, 7.987, 0.415], [6.977, 1.26, 5.696]], "O": [[2.319, 2.583, 1.768], [6.27, 7.487, 6.411], [8.363, 8.605, 0.494], [5.506, 10.205, 5.611], [8.649, 4.903, 5.677], [3.152, 1.102, 5.814], [8.129, 7.305, 4.436], [1.918, 7.766, 3.189], [9.896, 6.733, 9.214], [0.291, 6.161, 4.382], [4.459, 5.757, 2.857], [4.183, 6.633, 7.745], [7.029, 2.467, 1.347], [7.454, 2.043, 3.988], [5.811, 8.746, 3.494], [6.487, 10.015, 0.904], [10.025, 2.331, 5.516], [6.618, 4.37, 3.108], [5.508, 4.508, 0.777], [6.235, 5.053, 7.56], [3.568, 8.967, 8.831], [5.001, 2.172, 2.966], [1.017, 1.152, 10.175], [3.41, 0.335, 0.834], [3.41, 9.631, 3.889], [2.443, 2.742, 7.445], [1.809, 8.53, 0.472], [3.38, 8.711, 6.267], [0.231, 0.088, 7.776], [1.383, 0.214, 2.504], [0.904, 9.705, 4.976], [4.492, 8.289, 1.027], [3.203, 3.641, 5.014], [6.036, 2.862, 9.096], [7.988, 4.392, 9.991], [8.896, 0.371, 2.185], [10.181, 6.56, 1.749], [8.679, 0.719, 9.742], [6.335, 7.318, 9.079], [1.863, 5.007, 2.616], [10.029, 2.548, 8.302], [9.627, 7.213, 6.573], [7.58, 2.771, 6.946], [0.393, 4.916, 7.449], [0.967, 4.279, 0.223], [8.039, 9.826, 5.598], [1.702, 7.308, 7.695], [10.058, 3.265, 2.429], [6.683, 6.698, 1.666], [5.088, 2.75, 6.67]], "Si": [[1.758, 9.376, 3.669], [10.065, 1.083, 9.006], [1.129, 3.769, 1.739], [5.816, 6.619, 7.684], [5.833, 5.391, 2.111], [6.23, 3.439, 7.604], [6.524, 2.745, 2.896], [3.956, 9.98, 5.45], [3.275, 9.003, 0.188], [9.147, 6.347, 5.196], [8.133, 10.227, 0.878], [0.294, 6.502, 7.782], [3.506, 2.721, 6.239], [0.968, 6.374, 2.947], [6.722, 3.562, 0.159], [3.193, 7.902, 7.656], [1.979, 1.051, 1.234]], "Ti": [[9.336, 3.495, 6.649], [6.843, 8.565, 4.992], [6.522, 8.049, 0.483]]}}, "run_times": ["a learned potential's quench at 7 K/ps in LAMMPS, 4 melts to a run, 4 runs (400 to 403 atoms): 3,190 to 3,964 s each on 4 vCPUs (AMD EPYC).", "a learned potential's quench of 6 small cells in LAMMPS (82 atoms): 230 s on 4 vCPUs (AMD EPYC).", "r²SCAN relaxation, 6 runs (79 to 82 atoms): 28 to 45 s each on 16 vCPUs (AMD EPYC, Intel Xeon).", "r²SCAN single point, 6 runs (79 to 82 atoms): 5 to 14 s each on 16 vCPUs (AMD EPYC, Intel Xeon).", "HSE06 single point, 6 runs (79 to 82 atoms): 14 to 30 s each on 16 vCPUs (AMD EPYC, Intel Xeon)."]}